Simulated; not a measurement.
{"reaction": "SnCl2 + CH3OH → Sn(CH3O)Cl + HCl", "what": "Protolysis in the gas: the CH3O of CH3OH takes the place of Cl on Sn, and that leaves with its H.", "about": "One reaction of two uncharged molecules in the gas. The first is a precursor for atomic layer or chemical vapour deposition, a fragment of one or the product of its earlier exchanges, and the other a co-reactant, etchant, by-product or radical that it may meet. Such reactions run where doses overlap, and are only analogues of those on a surface. The reaction was listed by rule, so the same pair may react faster in another way, and its molecules may never have been made. Each is taken as a monomer, though some, such as BH3 and many of Al's, dimerise. Formulas show which atoms are joined, and no multiple bonds.", "method": {"program": "PySCF 2.15.1, in Gaussian basis sets with density fitting. Elements beyond Kr have scalar-relativistic core potentials, and lighter ones no relativity.", "search": "The learned potential OrbMol-v2 searched each molecule's shapes, conformers and spins. It sought the path from random guesses with the bonds half made, and by drawing the free molecules together, and followed each saddle down on both sides. Isomers of one complex are taken to interconvert freely.", "structures": "The lowest few forms of each molecule and the lowest path's saddles were relaxed in ωB97X-D3(BJ), in def2-TZVP with def2-SVP on C and H. So were that path's intermediates, and the reactants' complex and the deepest one where the potential binds them by over 34 kJ/mol, in one whole spin. That functional also gave the harmonic vibrations (by finite differences), the dipoles, the Mayer bond orders and the Hirshfeld charges, whose free atoms are spherical, spin-restricted Hartree–Fock ones.", "energies": "Single points on those structures in def2-TZVPD, with no counterpoise correction. ωB97M-V is the main method, and each molecule has the spin that is lowest in it. Open shells are unrestricted, and so is a singlet saddle, pair's complex or molecule with a partly filled d shell, where ωB97X-D3(BJ) finds that lower. Those states were tested for stability only in that functional, from which the others start. The d⁰ molecules of Cr, Ru and Os were tested too, unless a doubt says otherwise, but are taken as open shells only where all four functionals prefer that by 8 kJ/mol or more, since exact exchange favours it. Other singlet molecules are restricted and untested. r²SCAN has no exact exchange, and usually puts barriers too low. Spin–orbit coupling is left out, but for the levels of free O, OH and halogen atoms, which are from separate first-order PBE0 runs in our DFT code.", "CCSD(T)": "On restricted Hartree–Fock orbitals with a frozen core, in def2-TZVPP, plus MP2's change on going to def2-QZVPP. It isn't extrapolated to a complete basis. Transition metals' outer s and p shells, and the d shells of Ga to Br and In to I, are correlated in these valence bases with no counterpoise correction, which overbinds their saddles and complexes (by up to 26 kJ/mol, or 39%, in a few tests in MP2).", "thermal_terms": "Ideal gases at 1 bar, of rigid rotors with unscaled harmonic vibrations, each in one conformer. The entropy of modes under about 100 cm⁻¹ is damped by Grimme's formula. All the methods share these terms.", "rates": "Transition-state theory from the free reactants over each saddle, with Eckart's tunnelling. That is in series with their meeting, as hard spheres 5 Å across, and with the products' parting, by detailed balance with such a meeting (or for a single product, with its falling apart at kT/h). They're forward rates, in the limit of high pressure, with any complex in a steady state. An error of 10 kJ/mol changes one eightfold at 300 °C. The shared entropies' error can be tenfold too, and isn't in the spread."}, "known_errors": ["Against measurements on small molecules, ωB97M-V missed three of our five marks. Its reaction enthalpies are off by 7 kJ/mol on average (8%) in 27 cases with no transition metal, which passed, and by 20 (24%) in 14 with one, which missed. Its 16 rates of abstraction are off threefold on average, which passed. Its 12 other rates are off twentyfold, and their changes between like cases by 106%, which missed. The worst are its only two of transition metals: Ti(NMe2)4 with NH3 is ten million times too slow, for no known reason, and Fe(CO)4 with H2, which changes spin, 20,000 times too fast. Its 20 activation energies are off by 7 kJ/mol (42%), which missed. In that order CCSD(T), which lacks that Ti case, is off by 6%, 16%, elevenfold, eightfold and 21%. Four more cases have no calculated rate. Nearly all the rates are of silanes and germanes, and none is of Mo, W, Ru, Rh or Ir, nor of an exchange between centres, a silylation, an addition to an oxo or a transfer of O.", "In 47 random cases with a rate, most of them small, a separate search from other random starts gave one over ten times higher in 1 (2%), by 300,000 times, and over ten times lower in 2.", "DFT refines only the potential's lowest saddle for a stage, unless that fails. "], "molecules": {"SnCl2": {"spin": "singlet", "reacting_bonds": ["Sn–Cl 2.35 Å, order 1.01"], "charges_e": ["Sn +0.49"], "dipole_D": 3.31, "symmetry_number": 2}, "CH3OH": {"spin": "singlet", "reacting_bonds": ["H–O 0.96 Å, order 0.98"], "dipole_D": 1.78, "symmetry_number": 1}, "Sn(CH3O)Cl": {"spin": "singlet", "reacting_bonds": ["Sn–O 1.95 Å, order 0.97"], "charges_e": ["Sn +0.51"], "dipole_D": 1.77, "symmetry_number": 1}, "HCl": {"spin": "singlet", "reacting_bonds": ["H–Cl 1.28 Å, order 0.99"], "dipole_D": 1.26, "symmetry_number": 1}}, "reaction_enthalpy_at_298_K_kJ_mol": {"ωB97M-V": 48.9, "PW6B95-D3(BJ)": 52.9, "PBE0-D3(BJ)": 54.5, "r²SCAN-D4": 47.8, "CCSD(T)": 43.7, "range": "10.8 kJ/mol, 22% of their mean size", "signs": "agree"}, "of_which_zero_point_kJ_mol": -10.3, "reaction_entropy_at_298_K_J_mol_K": -14.6, "ωB97M-V_reaction_free_energy_at_1_bar_kJ_mol": {"100 °C": 54.6, "200 °C": 56.2, "300 °C": 57.7, "400 °C": 59.1}, "paths": [{"whole_spin": "singlet", "tries": 64, "path": "The lowest found. A lower one may exist.", "stages": [{"no_barrier": "On the potential the free products can fall together into the reactants' complex with no barrier. ωB97X-D3(BJ) single points at 19 places on that approach, from +1 to -146 kJ/mol over those molecules in their lowest spins, show none over 4 kJ/mol, though one between two of them wouldn't show, and that functional and basis tend to bind more than ωB97M-V does."}], "lowest_complexes_found": [{"what": "the reactants' complex", "enthalpy_over_the_free_reactants_at_298_K_kJ_mol": {"ωB97M-V": -74.0, "PW6B95-D3(BJ)": -67.9, "PBE0-D3(BJ)": -70.5, "r²SCAN-D4": -74.5, "range": "6.6 kJ/mol, 9% of their mean size", "signs": "agree"}, "entropy_at_298_K_J_mol_K": -144.3, "parting": ["Sn–Cl 2.41 Å, order 0.86", "H–O 0.97 Å, order 0.93"], "forming": ["Sn–O 2.35 Å, order 0.29", "H–Cl 2.51 Å, order 0.05"], "charge_on_the_first_reactants_atoms_e": -0.19}]}], "rates": {"no_saddle": "The methods enter only by the reaction's free energy, so their agreement says nothing of the rate's error.", "°C": [100, 200, 300, 400], "log10_rate_constant_cm3_per_molecule_and_s": {"ωB97M-V": [-17.0, -15.5, -14.6, -13.9], "PW6B95-D3(BJ)": [-17.6, -16.0, -14.9, -14.2], "PBE0-D3(BJ)": [-17.8, -16.2, -15.1, -14.3], "r²SCAN-D4": [-16.9, -15.4, -14.5, -13.8], "CCSD(T)": [-16.3, -15.0, -14.1, -13.5], "range": [1.5, 1.2, 1.0, 0.8]}, "ωB97M-V_log10_chance_per_collision": [-7.7, -6.2, -5.3, -4.6], "ωB97M-V_limited_at_300_°C_by": "the products' parting, so this is only a ceiling, and the need to line up can make the real rate far lower"}, "run_times": ["search over shapes, conformers and spins, with the learned potential OrbMol-v2, 4 runs (2 to 7 atoms): 10 to 26 s each on 4 vCPUs (AMD EPYC).", "ωB97X-D3(BJ) relaxations and vibrations, and single points in four functionals, in PySCF, 4 runs (2 to 7 atoms): 8 to 177 s each on 4 vCPUs (AMD EPYC).", "search for a reaction's path, with the learned potential OrbMol-v2 (9 atoms): 136 s on 16 vCPUs (Intel Xeon).", "ωB97X-D3(BJ) single points along a path, in PySCF (9 atoms): 90 s on 8 vCPUs (AMD EPYC).", "ωB97X-D3(BJ) relaxation of a complex, its vibrations, and single points in four functionals, in PySCF (9 atoms): 239 s on 8 vCPUs (AMD EPYC).", "CCSD(T) in a triple-zeta basis, and MP2 in that and a quadruple-zeta one, in PySCF, 3 runs (2 to 6 atoms): 4 to 56 s each on 4 vCPUs (AMD EPYC).", "CCSD(T) in a triple-zeta basis, and MP2 in that and a quadruple-zeta one, in PySCF (7 atoms): 201 s on 8 vCPUs (AMD EPYC)."]}